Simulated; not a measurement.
{"material": "Pm-3m Ti₃AlC(110) on P-3m1 CaMg₂Sb₂(0001)", "family": "metals on semiconductors and insulators", "design": {"substrate": "CaMg2Sb2", "film": "Ti3AlC", "fit": 1}, "method": "One abrupt interface between two stoichiometric slabs in vacuum, at 0 K, with the film strained to the substrate. Indices are on the axes of each space group's standard setting. Each crystal was relaxed beforehand in r²SCAN+rVV10 in VASP. The learned potential PET-MAD ranked its faces and endings, and with D3 chose the arrangement, and but for magnetic metals and some other magnets set the film's thinning and inner displacements and each slab's far face, which DFT holds as they are. r²SCAN+rVV10 in our DFT code (PAW, 480 eV, dipole correction) relaxed up to 6 Å on each side of the interface, and the same atoms of each slab alone, for up to three pairs of endings. The values are those of the pair with the highest work of separation less the cost of its two cuts, which is the potential's less what the bare slabs gain in DFT. Band edges are those of the unstrained bulk crystals in HSE06, plus any spin–orbit shift from r²SCAN in VASP, lined up by the atoms' potentials in each slab's middle, and followed to the interface along any field there.", "check_against_measurements": {"summary": "The barriers were compared with published measurements on 249 pairs, whatever face was measured and with a pair's two barriers related by its measured gap, and were 0.45 eV off for electrons and 0.53 for holes (root mean square), with the largest misses on wide gaps. Their differences between two substrates under one metal beat predicting none, though for electrons only narrowly without the gaps of over 5 eV, but those between two metals on one substrate didn't: they were 0.44 eV off against 0.38, though 70% of those measured at 0.2 eV or more had the right sign. The works were compared with those of 62 pairs, mostly from liquid drops on ceramics or glass and then raised by 28% (the median by which the solid metals' calculated surface energies exceed their liquids' measured surface tensions), and were 0.76 J/m² too high on average, most of all on nitrides, SiC and diamond, and their differences were worse than predicting none (1.04 against 0.54 J/m²). The dipole is unchecked. Where two metals' barriers were calculated to differ by 0.65 eV or more, the measured difference was typically a third of that, so a ranking of metals is the calculation's, and may not hold in real contacts. The 25 electron barriers that were calculated at 0.6 eV or less, with 1.5 eV or more for holes, were 0.5 eV too low on average. About a fifth of the library was added after this comparison: most of its magnets, ordered alloys and semimetals, every crystal of over 24 atoms, and those with Pr, Nd or a noble gas. Eleven electron barriers with those metals, seven of them Cr's, were then 0.77 eV off, or 0.43 without Cr on BN, which was 2.2 eV too low. Three more were stopped unfinished.", "properties": {"electron barrier": {"bar": "missed, with an error in a change of substrate of 0.63 eV, against a bar of 0.40 and 1.31 for predicting no change", "least_change_taken_as_resolved": "0.65 eV"}, "hole barrier": {"bar": "missed, with an error in a change of substrate of 0.80 eV, against a bar of 0.40 and 1.71 for predicting no change", "least_change_taken_as_resolved": "0.8 eV"}}, "failed": {"a barrier's change between two metals on one substrate": "an error of 0.44 eV, against a bar of 0.40 and 0.38 for predicting no change", "work of separation": "an error in a change of 1.04 J/m², against a bar of 0.45 and 0.54 for predicting no change"}}, "known_limit": "Against measurements of liquid metals on crystals with a gap, this method's works of separation did worse than predicting no change. They are those of ideal, clean faces, and can be many times the measured ones, above all on diamond, SiC and nitrides.", "warnings": ["Nothing tests how far the two crystals would react in time, or whether this interface could be grown. Other faces, endings or oxygen contents can give very different values."], "substrate": {"formula": "CaMg2Sb2", "space_group": "P-3m1", "lattice_lengths_A": [4.652, 4.652, 7.538], "face": "(0001)", "cells_in_the_ending": 1, "outer_planes_before_relaxing": "Mg, Sb at 0.9 Å, Ca at 2.8 Å", "on_the_relaxed_bare_face": "each element's outermost atom lies at a depth of 0.0 Å for Mg, 0.6 Å for Sb and 2.6 Å for Ca", "hse06_gap_eV": 1.17, "r2scan_rvv10_gap_without_spin_orbit_coupling_eV": 1.15, "spin_orbit_coupling_included": true, "bare_ionisation_energy_eV": 3.88, "bare_electron_affinity_eV": 2.7}, "film": {"formula": "Ti3AlC", "space_group": "Pm-3m", "lattice_lengths_A": [4.163, 4.163, 4.163], "face": "(110)", "cells_in_the_ending": 1, "outer_planes_before_relaxing": "Ti₂, TiAlC at 1.5 Å, Ti₂ at 2.9 Å", "on_the_relaxed_bare_face": "each element's outermost atom lies at a depth of 0.0 Å for Ti, 1.5 Å for C and 1.5 Å for Al", "note": "The lattice lengths are the unstrained crystal's, and the bare levels the strained film's.", "bare_work_function_eV": 3.7}, "fit": "4 cells of Ti₃AlC(110) on 5 of CaMg₂Sb₂(0001), with [001] along [1-100], in 93.7 Å² and 155 atoms; the film is strained by −1.2% and −3.2% in the plane and +1.9% along its normal", "values": {"electron_barrier_eV": 0.32, "hole_barrier_eV": 0.86, "work_of_separation_J_per_m2": 2.23, "shortest_distance_across_A": 2.74, "interface_dipole_eV": 0.68}, "standard_errors": {}, "definitions": {"electron_barrier_eV": "The substrate's conduction edge less the Fermi level.", "hole_barrier_eV": "The Fermi level less the substrate's valence edge.", "work_of_separation_J_per_m2": "The energy to part the interface into two relaxed slabs, with the film still strained.", "shortest_distance_across_A": "The shortest distance between an atom of the substrate and one of the film.", "interface_dipole_eV": "How far joining raises the film's levels against the substrate's, from where a common vacuum level puts them."}, "search": ["the learned potential PET-MAD, with D3's dispersion, relaxed 30 placings of 3 pairs of endings, and has a work of separation of 2.38 J/m² for this one", "CaMg₂Sb₂ ends, before relaxing and in one cell of its face, in Mg, Sb at 0.9 Å, Ca at 2.8 Å", "Ti₃AlC ends, before relaxing and in one cell of its face, in Ti₂, TiAlC at 1.5 Å, Ti₂ at 2.9 Å"], "other_endings": ["in the same DFT with Ti₃AlC ending in Ti, TiAlC at 1.5 Å, Ti₂ at 2.9 Å (the cut goes through a plane of Ti₂, and leaves it partly filled, with Ti), which ranks 0.10 J/m² behind: electron barrier 0.27 eV, hole barrier 0.90 eV, dipole −0.17 eV and work of separation 2.15 J/m², with a bare work function of 2.81 eV for Ti₃AlC and C–Mg nearest across (its joined cell's furthest atom, of Mg, moved 4.04 Å; less sure, for a rearranged joined cell)", "in the same DFT with Ti₃AlC ending in TiAlC, Ti₂ at 1.5 Å, TiAlC at 2.9 Å, which ranks 0.45 J/m² behind: electron barrier 0.81 eV, hole barrier 0.37 eV, dipole −0.21 eV and work of separation 1.83 J/m², with a bare work function of 3.29 eV for Ti₃AlC and C–Mg nearest across (its joined cell's furthest atom, of Mg, moved 0.51 Å)"], "bonding": "shortest distance across 2.74 Å (Ti–Sb, the film's atom first); contacts within 1.17 times their covalent radii and 0.7 Å of both atoms' shortest: Ti–Sb 10.7 per nm² at 2.74–3.37 Å, Ti–Mg 22.4 per nm² at 2.77–3.19 Å", "structure": {"cell_A": [[0.0, 8.057, 0.0], [-11.63, -4.029, 0.0], [0.0, 0.0, 46.08]], "symbols": "Mg Sb Ca Sb Mg Mg Sb Ca Sb Mg Mg Sb Ca Sb Mg Mg Sb Ca Sb Mg Mg Sb Ca Sb Mg Mg Sb Ca Sb Mg Mg Sb Ca Sb Mg Mg Sb Ca Sb Mg Mg Sb Ca Sb Mg Mg Sb Ca Sb Mg Mg Sb Ca Sb Mg Mg Sb Ca Sb Mg Mg Sb Ca Sb Mg Mg Sb Ca Sb Mg Mg Sb Ca Sb Mg Ti Al C Ti Ti Ti Al C Ti Ti Ti Al C Ti Ti Ti Al C Ti Ti Ti Al C Ti Ti Ti Al C Ti Ti Ti Al C Ti Ti Ti Al C Ti Ti Ti Al C Ti Ti Ti Al C Ti Ti Ti Al C Ti Ti Ti Al C Ti Ti Ti Al C Ti Ti Ti Al C Ti Ti Ti Al C Ti Ti Ti Al C Ti Ti", "substrate_atoms": 75, "positions_from_the_learned_potential_A": [[-6.98, 1.35, 6.72], [-9.3, 2.69, 7.32], [-9.3, 0.0, 9.27], [-6.98, 1.34, 11.1], [-9.3, 2.69, 12.03], [-6.98, 1.34, 14.0], [-9.3, 2.69, 14.93], [-9.3, 0.0, 16.78], [-6.98, 1.34, 18.64], [-9.3, 2.69, 19.56], [-6.98, 1.34, 21.54], [-9.32, 2.69, 22.45], [-9.33, 0.04, 24.19], [-6.9, 1.29, 25.88], [-8.78, 2.89, 27.1], [-2.33, 1.35, 6.72], [-4.65, 2.69, 7.32], [-4.65, 0.0, 9.27], [-2.33, 1.34, 11.1], [-4.65, 2.69, 12.03], [-2.33, 1.34, 14.0], [-4.65, 2.69, 14.93], [-4.65, 0.0, 16.78], [-2.33, 1.34, 18.64], [-4.65, 2.69, 19.56], [-2.33, 1.34, 21.54], [-4.63, 2.69, 22.5], [-4.6, -0.02, 24.27], [-2.33, 1.38, 26.36], [-4.81, 2.78, 27.1], [-4.65, 5.38, 6.72], [-6.98, -1.34, 7.32], [-6.97, 4.03, 9.27], [-4.65, 5.37, 11.1], [-6.98, -1.34, 12.03], [-4.65, 5.37, 14.0], [-6.98, -1.34, 14.93], [-6.98, 4.03, 16.78], [-4.65, 5.37, 18.64], [-6.98, -1.34, 19.56], [-4.65, 5.37, 21.54], [-6.97, -1.33, 22.45], [-6.96, 4.07, 24.19], [-4.92, 5.46, 26.29], [-7.53, -1.12, 27.09], [-9.31, -2.68, 6.72], [-0.0, 2.69, 7.32], [-11.63, -4.03, 9.27], [-9.3, -2.69, 11.1], [0.0, 2.69, 12.03], [-9.3, -2.69, 14.0], [0.0, 2.69, 14.93], [0.0, 0.0, 16.78], [-9.3, -2.69, 18.64], [0.0, 2.69, 19.56], [-9.3, -2.69, 21.54], [-0.03, 2.69, 22.5], [-0.06, -0.02, 24.27], [-9.38, -2.75, 25.88], [-11.47, -1.25, 27.09], [-0.0, 5.38, 6.72], [-2.33, 6.72, 7.32], [-2.32, 4.03, 9.27], [-11.63, 1.34, 11.1], [-2.33, 6.71, 12.03], [-11.63, 1.34, 14.0], [-2.33, 6.71, 14.93], [-2.33, 4.03, 16.78], [-11.63, 1.34, 18.64], [-2.33, 6.71, 19.56], [-11.63, 1.34, 21.54], [-2.33, 6.69, 22.53], [-2.33, 4.03, 24.43], [-11.38, 1.43, 26.29], [-2.33, 6.7, 26.99], [-11.05, -1.11, 39.36], [-2.33, 2.92, 38.94], [-11.05, -3.12, 39.1], [-0.9, 0.9, 37.73], [-9.58, -3.13, 37.73], [-2.33, 2.92, 36.12], [-11.05, -1.11, 36.2], [-2.33, 0.9, 36.19], [-9.6, -3.13, 34.7], [-0.88, 0.9, 34.7], [-11.04, -1.11, 33.26], [-2.33, 2.91, 33.21], [-11.05, -3.13, 33.21], [-0.87, 0.94, 31.71], [-9.61, -3.09, 31.68], [-2.33, 2.91, 30.22], [-11.09, -1.13, 30.19], [-2.33, 0.9, 30.22], [-9.59, -2.93, 28.77], [-0.85, 0.73, 28.86], [-5.24, -1.11, 39.36], [-8.15, -1.11, 38.94], [-5.24, 4.93, 39.1], [-6.71, 4.93, 37.73], [-3.76, 4.93, 37.73], [-8.15, -1.11, 36.12], [-5.24, -1.11, 36.2], [-8.15, 4.93, 36.19], [-3.79, 4.93, 34.7], [-6.69, 4.93, 34.7], [-5.23, -1.11, 33.21], [-8.13, -1.11, 33.19], [-5.25, 4.93, 33.22], [-6.67, 4.91, 31.69], [-3.79, 4.88, 31.73], [-8.09, -1.09, 30.22], [-5.27, -1.11, 30.27], [-8.13, 4.95, 30.22], [-3.83, 5.06, 28.89], [-6.64, 4.83, 28.81], [-11.05, 2.92, 39.36], [-2.33, 6.95, 38.94], [-11.05, 0.91, 39.1], [-0.9, 4.93, 37.73], [-9.58, 0.9, 37.73], [-2.33, 6.95, 36.12], [-11.05, 2.92, 36.2], [-2.33, 4.93, 36.19], [-9.6, 0.9, 34.7], [-0.88, 4.93, 34.7], [-11.06, 2.92, 33.21], [-2.33, 6.95, 33.21], [-11.05, 0.9, 33.22], [-0.86, 4.87, 31.72], [-9.61, 0.88, 31.7], [-2.33, 6.93, 30.35], [-11.02, 2.92, 30.27], [-2.33, 4.91, 30.27], [-9.68, 0.81, 28.84], [-0.86, 5.05, 28.88], [-5.24, 2.92, 39.36], [-8.15, 2.92, 38.94], [-5.24, 0.91, 39.1], [-6.71, 0.9, 37.73], [-3.76, 0.9, 37.73], [-8.15, 2.92, 36.12], [-5.24, 2.92, 36.2], [-8.15, 0.9, 36.19], [-3.79, 0.9, 34.7], [-6.69, 0.9, 34.7], [-5.25, 2.91, 33.26], [-8.15, 2.92, 33.19], [-5.25, 0.9, 33.21], [-6.67, 0.95, 31.67], [-3.78, 0.94, 31.72], [-8.2, 2.94, 30.22], [-5.2, 2.91, 30.18], [-8.16, 0.92, 30.21], [-3.82, 0.73, 28.86], [-6.71, 1.1, 28.77]], "relaxed_positions_A": [[-6.98, 1.35, 6.72], [-9.3, 2.69, 7.32], [-9.3, 0.0, 9.27], [-6.98, 1.34, 11.1], [-9.3, 2.69, 12.03], [-6.98, 1.34, 14.0], [-9.3, 2.69, 14.93], [-9.3, 0.0, 16.78], [-6.98, 1.34, 18.64], [-9.3, 2.69, 19.56], [-6.98, 1.34, 21.54], [-9.31, 2.7, 22.46], [-9.3, 0.03, 24.26], [-7.22, 1.49, 26.2], [-9.62, 2.94, 27.4], [-2.33, 1.35, 6.72], [-4.65, 2.69, 7.32], [-4.65, 0.0, 9.27], [-2.33, 1.34, 11.1], [-4.65, 2.69, 12.03], [-2.33, 1.34, 14.0], [-4.65, 2.69, 14.93], [-4.65, 0.0, 16.78], [-2.33, 1.34, 18.64], [-4.65, 2.69, 19.56], [-2.33, 1.34, 21.54], [-4.65, 2.68, 22.48], [-4.66, 0.0, 24.36], [-2.33, 1.26, 26.27], [-4.68, 2.73, 27.06], [-4.65, 5.38, 6.72], [-6.98, -1.34, 7.32], [-6.97, 4.03, 9.27], [-4.65, 5.37, 11.1], [-6.98, -1.34, 12.03], [-4.65, 5.37, 14.0], [-6.98, -1.34, 14.93], [-6.98, 4.03, 16.78], [-4.65, 5.37, 18.64], [-6.98, -1.34, 19.56], [-4.65, 5.37, 21.54], [-6.97, -1.33, 22.46], [-6.98, 4.06, 24.26], [-4.71, 5.34, 26.17], [-6.65, -1.08, 27.42], [-9.31, -2.68, 6.72], [-0.0, 2.69, 7.32], [-11.63, -4.03, 9.27], [-9.3, -2.69, 11.1], [0.0, 2.69, 12.03], [-9.3, -2.69, 14.0], [0.0, 2.69, 14.93], [0.0, 0.0, 16.78], [-9.3, -2.69, 18.64], [0.0, 2.69, 19.56], [-9.3, -2.69, 21.54], [-0.0, 2.68, 22.48], [0.0, 0.0, 24.37], [-9.06, -2.53, 26.2], [-11.61, -1.3, 27.06], [-0.0, 5.38, 6.72], [-2.33, 6.72, 7.32], [-2.32, 4.03, 9.27], [-11.63, 1.34, 11.1], [-2.33, 6.71, 12.03], [-11.63, 1.34, 14.0], [-2.33, 6.71, 14.93], [-2.33, 4.03, 16.78], [-11.63, 1.34, 18.64], [-2.33, 6.71, 19.56], [-11.63, 1.34, 21.54], [-2.33, 6.71, 22.49], [-2.33, 4.0, 24.34], [-11.58, 1.31, 26.17], [-2.33, 6.68, 27.22], [-11.06, -1.07, 39.36], [-2.33, 2.95, 38.95], [-11.06, -3.09, 39.11], [-0.9, 0.94, 37.73], [-9.58, -3.09, 37.73], [-2.33, 2.95, 36.12], [-11.06, -1.08, 36.2], [-2.34, 0.94, 36.19], [-9.6, -3.09, 34.7], [-0.88, 0.94, 34.7], [-11.05, -1.07, 33.3], [-2.34, 2.95, 33.21], [-11.04, -3.09, 33.21], [-0.88, 0.97, 31.74], [-9.58, -3.0, 31.69], [-2.33, 2.97, 30.25], [-11.13, -1.07, 30.28], [-2.34, 0.96, 30.26], [-9.66, -2.76, 28.87], [-0.87, 0.79, 28.87], [-5.24, -1.07, 39.36], [-8.15, -1.08, 38.95], [-5.24, 4.97, 39.11], [-6.72, 4.96, 37.73], [-3.77, 4.96, 37.73], [-8.15, -1.08, 36.12], [-5.24, -1.08, 36.2], [-8.15, 4.97, 36.19], [-3.79, 4.96, 34.7], [-6.69, 4.97, 34.7], [-5.25, -1.07, 33.22], [-8.13, -1.08, 33.18], [-5.24, 4.97, 33.2], [-6.64, 4.85, 31.64], [-3.75, 4.91, 31.73], [-7.93, -1.15, 30.24], [-5.21, -1.03, 30.36], [-8.1, 4.88, 30.15], [-4.1, 5.03, 28.97], [-6.98, 4.36, 28.47], [-11.06, 2.96, 39.36], [-2.33, 6.98, 38.95], [-11.06, 0.94, 39.11], [-0.9, 4.96, 37.73], [-9.58, 0.94, 37.73], [-2.33, 6.98, 36.12], [-11.06, 2.95, 36.2], [-2.34, 4.97, 36.19], [-9.6, 0.94, 34.7], [-0.88, 4.97, 34.7], [-11.05, 2.95, 33.23], [-2.34, 6.98, 33.2], [-11.06, 0.94, 33.2], [-0.92, 4.92, 31.73], [-9.66, 0.82, 31.64], [-2.34, 6.96, 30.3], [-11.1, 3.0, 30.36], [-2.33, 4.96, 30.05], [-9.32, 0.33, 28.47], [-0.56, 5.04, 28.97], [-5.24, 2.96, 39.36], [-8.15, 2.95, 38.95], [-5.24, 0.94, 39.11], [-6.72, 0.94, 37.73], [-3.77, 0.94, 37.73], [-8.15, 2.95, 36.12], [-5.24, 2.95, 36.2], [-8.15, 0.94, 36.19], [-3.79, 0.94, 34.7], [-6.69, 0.94, 34.7], [-5.25, 2.96, 33.3], [-8.17, 2.95, 33.18], [-5.26, 0.94, 33.21], [-6.73, 1.03, 31.69], [-3.79, 0.97, 31.74], [-8.38, 2.87, 30.23], [-5.17, 2.96, 30.29], [-8.2, 0.85, 30.14], [-3.8, 0.79, 28.87], [-6.64, 1.27, 28.87]], "largest_force_eV_per_A": 0.047}, "run_times": ["structure search with the learned potential PET-MAD and D3 (155 atoms): 403 s on 16 vCPUs (AMD EPYC).", "r²SCAN+rVV10 potentials and edges of a bulk crystal in our DFT code (5 atoms): 6 s on 16 vCPUs (Intel Xeon).", "HSE06 band edges of a bulk crystal in our DFT code (5 atoms): 7 s on 16 vCPUs (AMD EPYC).", "r²SCAN+rVV10 relaxation of a slab in our DFT code, 7 runs (75 to 155 atoms): 44 to 809 s each on 16 vCPUs (AMD EPYC, Intel Xeon).", "r²SCAN+rVV10 single point of a slab in our DFT code, 7 runs (75 to 155 atoms): 54 to 559 s each on 16 vCPUs (AMD EPYC, Intel Xeon)."]}